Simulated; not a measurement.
{"series": "Paramagnetic pairs with N on a site of O in rutile SnO₂, at the charge +2", "what_changes": "its partner (a small v is a vacancy)", "about": "These values are gathered from the members' own records, and the series may have further members that aren't given here. A pair of members is compared in the methods that have both. The methods disagree on it if two put it in opposite orders, each by more than any stated margin, and it's otherwise too close to tell if one is within that margin. Signs are counted likewise. A percentage is null where the mean size is within the margin. Agreement between methods doesn't show that they're right.", "quantities": [{"quantity": "the principal hyperfine coupling of ¹⁷O, for the shell and along the axis where it's largest in HSE06, in MHz", "methods_and_checks": ["These are calculated by DFT in VASP, in HSE06, a dielectric-dependent PBE0, r²SCAN and PBEsol, all at HSE06's static structure, with no spin–orbit coupling. Even in the hybrids, a small isotropic part can be off by tens of per cent or more for that reason, as each record's tests on radicals show. Each cell has one k-point. For the same spin density a coupling goes as 1/S. Against measured couplings, HSE06's median error in size was 7% for nuclei other than transition-metal guests' own, which passed our check, and 39% for those, which missed it: d³ and d⁵ ions were too small, and the d⁷ and d⁸ ions of Co, Ni and Cu too large."], "members": [{"member": "N_O, S = 1", "HSE06": -11.4, "DD-PBE0": -11.4, "r²SCAN": -13.2, "PBEsol": -12.6}, {"member": "Zn_Sn, S = 1/2", "HSE06": -89.5, "DD-PBE0": -89.1, "r²SCAN": -97.4, "PBEsol": -76.3}, {"member": "v_O, S = 1/2", "HSE06": -8.35, "DD-PBE0": -8.33, "r²SCAN": -9.96, "PBEsol": -9.71}], "agreement": {"margin": 1.0, "all methods": {"on_each_member's_sign": {"agree": 3, "disagree": 0}, "on_each_pair's_order": {"agree": 3, "disagree": 0}}, "DD-PBE0 against HSE06": {"on_each_member's_sign": {"agree": 3, "disagree": 0}, "on_each_pair's_order": {"agree": 3, "disagree": 0}, "mean_difference": 0.14, "mean_absolute_difference_as_percent_of_the_mean_size": 0.4, "mean_absolute_difference_in_changes_between_members_as_percent_of_their_mean_size": 0.5}, "r²SCAN against HSE06": {"on_each_member's_sign": {"agree": 3, "disagree": 0}, "on_each_pair's_order": {"agree": 3, "disagree": 0}, "mean_difference": -3.77, "mean_absolute_difference_as_percent_of_the_mean_size": 10.4, "mean_absolute_difference_in_changes_between_members_as_percent_of_their_mean_size": 7.8}, "PBEsol against HSE06": {"on_each_member's_sign": {"agree": 3, "disagree": 0}, "on_each_pair's_order": {"agree": 3, "disagree": 0}, "mean_difference": 3.55, "mean_absolute_difference_as_percent_of_the_mean_size": 14.4, "mean_absolute_difference_in_changes_between_members_as_percent_of_their_mean_size": 17.9}}}, {"quantity": "the principal hyperfine coupling of ¹¹⁹Sn, for the shell and along the axis where it's largest in HSE06, in MHz", "methods_and_checks": ["These are calculated by DFT in VASP, in HSE06, a dielectric-dependent PBE0, r²SCAN and PBEsol, all at HSE06's static structure, with no spin–orbit coupling. Even in the hybrids, a small isotropic part can be off by tens of per cent or more for that reason, as each record's tests on radicals show. Each cell has one k-point. For the same spin density a coupling goes as 1/S. Against measured couplings, HSE06's median error in size was 7% for nuclei other than transition-metal guests' own, which passed our check, and 39% for those, which missed it: d³ and d⁵ ions were too small, and the d⁷ and d⁸ ions of Co, Ni and Cu too large."], "members": [{"member": "N_O, S = 1", "HSE06": -492.0, "DD-PBE0": -496.0, "r²SCAN": -568.0, "PBEsol": -678.0}, {"member": "Zn_Sn, S = 1/2", "HSE06": -262.0, "DD-PBE0": -265.0, "r²SCAN": -344.0, "PBEsol": -453.0}, {"member": "v_O, S = 1/2", "HSE06": 462.0, "DD-PBE0": 456.0, "r²SCAN": 473.0, "PBEsol": 441.0}], "agreement": {"margin": 1.0, "all methods": {"on_each_member's_sign": {"agree": 3, "disagree": 0}, "on_each_pair's_order": {"agree": 3, "disagree": 0}}, "DD-PBE0 against HSE06": {"on_each_member's_sign": {"agree": 3, "disagree": 0}, "on_each_pair's_order": {"agree": 3, "disagree": 0}, "mean_difference": -4.33, "mean_absolute_difference_as_percent_of_the_mean_size": 1.1, "mean_absolute_difference_in_changes_between_members_as_percent_of_their_mean_size": 0.3}, "r²SCAN against HSE06": {"on_each_member's_sign": {"agree": 3, "disagree": 0}, "on_each_pair's_order": {"agree": 3, "disagree": 0}, "mean_difference": -49.0, "mean_absolute_difference_as_percent_of_the_mean_size": 13.9, "mean_absolute_difference_in_changes_between_members_as_percent_of_their_mean_size": 9.7}, "PBEsol against HSE06": {"on_each_member's_sign": {"agree": 3, "disagree": 0}, "on_each_pair's_order": {"agree": 3, "disagree": 0}, "mean_difference": -133.0, "mean_absolute_difference_as_percent_of_the_mean_size": 32.7, "mean_absolute_difference_in_changes_between_members_as_percent_of_their_mean_size": 17.8}}}]}